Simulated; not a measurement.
{"material": "R3m NiS(11-20) on F-43m SiC(110)", "family": "metals on semiconductors and insulators", "design": {"substrate": "SiC", "film": "NiS", "fit": 1}, "method": "One abrupt interface between two stoichiometric slabs in vacuum, at 0 K, with the film strained to the substrate. Indices are on the axes of each space group's standard setting. Each crystal was relaxed beforehand in r²SCAN+rVV10 in VASP. The learned potential PET-MAD ranked its faces and endings, and with D3 chose the arrangement, and but for magnetic metals and some other magnets set the film's thinning and inner displacements and each slab's far face, which DFT holds as they are. r²SCAN+rVV10 in our DFT code (PAW, 480 eV, dipole correction) relaxed up to 6 Å on each side of the interface, and the same atoms of each slab alone, for up to three pairs of endings. The values are those of the pair whose joined cell has the lowest energy in that DFT, once their unlike far faces are allowed for. The joined cells have the same atoms, and what one far face costs more than another is taken from single points of the same method, on slabs as wide as one repeat of the ending, which have those far faces, as the potential relaxed them, under the same top. Band edges are those of the unstrained bulk crystals in HSE06, plus any spin–orbit shift, lined up by the atoms' potentials in each slab's middle, and followed to the interface along any field there.", "check_against_measurements": {"summary": "The barriers were compared with published measurements on 249 pairs, whatever face was measured and with a pair's two barriers related by its measured gap, and were 0.45 eV off for electrons and 0.53 for holes (root mean square), with the largest misses on wide gaps. Their differences between two substrates under one metal beat predicting none, though for electrons only narrowly without the gaps of over 5 eV, but those between two metals on one substrate didn't: they were 0.44 eV off against 0.38, though 70% of those measured at 0.2 eV or more had the right sign. The works were compared with those of 62 pairs, mostly from liquid drops on ceramics or glass and then raised by 28% (the median by which the solid metals' calculated surface energies exceed their liquids' measured surface tensions), and were 0.76 J/m² too high on average, most of all on nitrides, SiC and diamond, and their differences were worse than predicting none (1.04 against 0.54 J/m²). The dipole is unchecked. Where two metals' barriers were calculated to differ by 0.65 eV or more, the measured difference was typically a third of that, so a ranking of metals is the calculation's, and may not hold in real contacts. The 25 electron barriers that were calculated at 0.6 eV or less, with 1.5 eV or more for holes, were 0.5 eV too low on average. About a fifth of the library was added after this comparison: most of its magnets, ordered alloys and semimetals, every crystal of over 24 atoms, and those with Pr, Nd or a noble gas. Eleven electron barriers with those metals, seven of them Cr's, were then 0.77 eV off, or 0.43 without Cr on BN, which was 2.2 eV too low. Three more were stopped unfinished.", "properties": {"electron barrier": {"bar": "missed, with an error in a change of substrate of 0.63 eV, against a bar of 0.40 and 1.31 for predicting no change", "least_change_taken_as_resolved": "0.65 eV"}, "hole barrier": {"bar": "missed, with an error in a change of substrate of 0.80 eV, against a bar of 0.40 and 1.71 for predicting no change", "least_change_taken_as_resolved": "0.8 eV"}}, "failed": {"a barrier's change between two metals on one substrate": "an error of 0.44 eV, against a bar of 0.40 and 0.38 for predicting no change", "work of separation": "an error in a change of 1.04 J/m², against a bar of 0.45 and 0.54 for predicting no change"}}, "known_limit": "Against measurements of liquid metals on crystals with a gap, this method's works of separation did worse than predicting no change. They are those of ideal, clean faces, and can be many times the measured ones, above all on diamond, SiC and nitrides. Our DFT code often warns that a k-mesh, which is shifted off Γ, lacks the crystal's symmetry. For 107 bulk crystals with that warning, the HSE06 gaps were within 0.1 eV of VASP's. Its effect on the slabs is untested.", "warnings": ["Nothing tests how far the two crystals would react in time, or whether this interface could be grown. Other faces, endings or oxygen contents can give very different values."], "caution": "Some of these results are doubtful; see the notes after them.", "substrate": {"formula": "SiC", "space_group": "F-43m", "lattice_lengths_A": [4.35, 4.35, 4.35], "face": "(110)", "cells_in_the_ending": 1, "outer_planes_before_relaxing": "SiC, SiC at 1.5 Å", "on_the_relaxed_bare_face": "each element's outermost atom lies at a depth of 0.0 Å for C and 0.2 Å for Si", "hse06_gap_eV": 2.22, "r2scan_rvv10_gap_without_spin_orbit_coupling_eV": 1.68, "spin_orbit_coupling_included": false, "bare_ionisation_energy_eV": 6.72, "bare_electron_affinity_eV": 4.49}, "film": {"formula": "NiS", "space_group": "R3m", "lattice_lengths_A": [9.471, 9.471, 3.118], "face": "(11-20)", "cells_in_the_ending": 1, "outer_planes_before_relaxing": "NiS, Ni at 1.2 Å, S at 1.6 Å", "on_the_relaxed_bare_face": "each element's outermost atom lies at a depth of 0.0 Å for S and 0.8 Å for Ni", "note": "The lattice lengths are the unstrained crystal's, and the bare levels the strained film's.", "bare_work_function_eV": 5.38}, "fit": "4 cells of NiS(11-20) on 5 of SiC(110), in 66.9 Å² and 192 atoms; the film is strained by +3.0% and −4.7% in the plane and +1.0% along its normal", "values": {"electron_barrier_eV": 0.51, "hole_barrier_eV": 1.71, "work_of_separation_J_per_m2": 2.02, "shortest_distance_across_A": 1.87, "interface_dipole_eV": 0.37}, "standard_errors": {}, "definitions": {"electron_barrier_eV": "The substrate's conduction edge less the Fermi level.", "hole_barrier_eV": "The Fermi level less the substrate's valence edge.", "work_of_separation_J_per_m2": "The energy to part the interface into two relaxed slabs, with the film still strained.", "shortest_distance_across_A": "The shortest distance between an atom of the substrate and one of the film.", "interface_dipole_eV": "How far joining raises the film's levels against the substrate's, from where a common vacuum level puts them."}, "search": ["the learned potential PET-MAD, with D3's dispersion, relaxed 48 placings of 3 pairs of endings, and has a work of separation of 1.90 J/m² for this one", "SiC ends, before relaxing and in one cell of its face, in SiC, SiC at 1.5 Å", "NiS ends, before relaxing and in one cell of its face, in NiS, Ni at 1.2 Å, S at 1.6 Å"], "other_endings": ["in the same DFT with NiS ending in S, Ni at 0.3 Å, NiS at 1.6 Å, Ni at 2.8 Å, which ranks 0.20 J/m² behind: electron barrier 0.38 eV, hole barrier 1.84 eV, dipole +0.88 eV and work of separation 1.73 J/m², with a bare work function of 5.75 eV for NiS and S–C nearest across (its joined cell's furthest atom, of Ni, moved 0.96 Å; less sure, for states deep in a bare slab's gap and the start of a reaction or of mixing)", "in the same DFT with NiS ending in Ni, S at 0.3 Å, S at 1.9 Å, Ni at 2.2 Å, which ranks 0.24 J/m² behind: electron barrier 0.48 eV, hole barrier 1.74 eV, dipole +0.58 eV and work of separation 2.03 J/m², with a bare work function of 5.56 eV for NiS and S–C nearest across (its joined cell's furthest atom, of S, moved 1.30 Å; less sure, for states deep in a bare slab's gap, a rearranged joined cell and a rearranged bare slab)"], "bonding": "shortest distance across 1.87 Å (S–C, the film's atom first); contacts within 1.17 times their covalent radii and 0.7 Å of both atoms' shortest: S–C 3.0 per nm² at 1.87 Å, Ni–C 4.5 per nm² at 1.94–2.20 Å, S–Si 3.0 per nm² at 2.14–2.19 Å, Ni–Si 7.5 per nm² at 2.15–2.60 Å", "structure": {"cell_A": [[3.076, 4.35, 0.0], [-9.228, 8.701, 0.0], [0.0, 0.0, 44.8]], "symbols": "Si C Si C Si C Si C Si C Si C Si C Si C Si C Si C Si C Si C Si C Si C Si C Si C Si C Si C Si C Si C Si C Si C Si C Si C Si C Si C Si C Si C Si C Si C Si C Si C Si C Si C Si C Si C Si C Si C Si C Si C Si C Si C Si C Si C Si C Si C Si C Si C Si C Si C Si C Si C Si C Si C Si C Si C Si C Si C Si C Si C Ni S S Ni Ni S Ni S S Ni Ni S Ni S S Ni Ni S Ni S S Ni Ni S Ni S S Ni Ni S Ni S S Ni Ni S Ni S S Ni Ni S Ni S S Ni Ni S Ni S S Ni Ni S Ni S S Ni Ni S Ni S S Ni Ni S Ni S S Ni Ni S", "substrate_atoms": 120, "positions_from_the_learned_potential_A": [[-4.62, 10.65, 6.8], [-6.15, 9.83, 6.56], [-6.15, 8.7, 8.03], [-7.69, 7.64, 8.07], [-4.62, 10.87, 9.64], [-6.15, 9.79, 9.61], [-6.15, 8.7, 11.16], [-7.69, 7.62, 11.16], [-4.61, 10.88, 12.69], [-6.15, 9.79, 12.69], [-6.15, 8.7, 14.23], [-7.69, 7.61, 14.23], [-4.61, 10.88, 15.77], [-6.15, 9.79, 15.77], [-6.15, 8.7, 17.31], [-7.69, 7.61, 17.31], [-4.62, 10.87, 18.85], [-6.16, 9.79, 18.84], [-6.16, 8.69, 20.36], [-7.7, 7.59, 20.41], [-4.62, 10.83, 21.95], [-6.16, 9.78, 21.89], [-6.2, 8.68, 23.35], [-7.76, 7.64, 23.44], [-1.54, 6.3, 6.8], [-3.08, 5.48, 6.56], [-3.08, 4.35, 8.03], [-1.54, 7.64, 8.07], [-1.54, 6.52, 9.64], [-3.08, 5.43, 9.61], [-3.08, 4.35, 11.16], [-1.54, 7.62, 11.16], [-1.54, 6.53, 12.69], [-3.08, 5.44, 12.69], [-3.08, 4.35, 14.23], [-1.54, 7.61, 14.23], [-1.54, 6.53, 15.77], [-3.08, 5.44, 15.77], [-3.08, 4.35, 17.31], [-1.54, 7.61, 17.31], [-1.53, 6.53, 18.83], [-3.07, 5.46, 18.82], [-3.06, 4.38, 20.34], [-1.51, 7.64, 20.36], [-1.47, 6.52, 21.86], [-3.07, 5.57, 21.8], [-3.06, 4.53, 23.29], [-1.4, 7.63, 23.35], [-4.62, 6.3, 6.8], [-3.08, 9.83, 6.56], [-3.08, 8.7, 8.03], [-4.62, 7.64, 8.07], [-4.62, 6.52, 9.64], [-3.08, 9.79, 9.61], [-3.08, 8.7, 11.16], [-4.62, 7.62, 11.16], [-4.61, 6.53, 12.69], [-3.08, 9.79, 12.69], [-3.08, 8.7, 14.23], [-4.61, 7.61, 14.23], [-4.61, 6.53, 15.77], [-3.08, 9.79, 15.77], [-3.08, 8.7, 17.31], [-4.61, 7.61, 17.31], [-4.61, 6.53, 18.85], [-3.07, 9.79, 18.86], [-3.07, 8.71, 20.4], [-4.62, 7.63, 20.39], [-4.63, 6.58, 21.95], [-3.05, 9.78, 22.0], [-3.02, 8.59, 23.47], [-4.6, 7.63, 23.54], [-7.69, 10.65, 6.8], [-0.0, 1.13, 6.56], [-0.0, 0.0, 8.03], [1.54, 3.29, 8.07], [-7.69, 10.87, 9.64], [-0.0, 1.08, 9.61], [-0.0, 0.0, 11.16], [1.54, 3.27, 11.16], [-7.69, 10.88, 12.69], [-0.0, 1.09, 12.69], [-9.23, 8.7, 14.23], [1.54, 3.26, 14.23], [1.54, 2.18, 15.77], [0.0, 1.09, 15.77], [0.0, 0.0, 17.31], [1.54, 3.26, 17.31], [1.53, 2.17, 18.83], [-0.0, 1.07, 18.84], [3.05, 4.32, 20.37], [1.52, 3.23, 20.37], [1.49, 2.13, 21.91], [-0.04, 1.06, 21.9], [2.93, 4.25, 23.36], [1.49, 3.13, 23.43], [-1.54, 1.95, 6.8], [-0.0, 5.48, 6.56], [-0.0, 4.35, 8.03], [-1.54, 3.29, 8.07], [-1.54, 2.17, 9.64], [-0.0, 5.43, 9.61], [-0.0, 4.35, 11.16], [-1.54, 3.27, 11.16], [-1.54, 2.18, 12.69], [0.0, 5.44, 12.69], [0.0, 4.35, 14.23], [-1.54, 3.26, 14.23], [-1.54, 2.18, 15.77], [0.0, 5.44, 15.77], [0.0, 4.35, 17.31], [-1.54, 3.26, 17.31], [-1.54, 2.17, 18.85], [0.0, 5.44, 18.85], [0.01, 4.34, 20.38], [-1.54, 3.27, 20.37], [-1.55, 2.19, 21.94], [0.04, 5.43, 21.92], [0.02, 4.25, 23.42], [-1.58, 3.42, 23.31], [-4.99, 6.02, 37.51], [-1.57, 8.43, 38.24], [-4.39, 7.75, 36.38], [-4.42, 9.96, 36.18], [-3.51, 6.35, 34.78], [-5.35, 5.16, 34.77], [-4.23, 9.92, 33.55], [-4.16, 7.7, 33.16], [-4.54, 4.43, 31.6], [-4.62, 6.67, 31.26], [-3.05, 9.54, 30.02], [-4.96, 8.45, 30.0], [-4.63, 6.62, 28.78], [-4.58, 4.38, 28.41], [-4.21, 7.6, 26.9], [-4.26, 9.88, 26.51], [-3.86, 6.29, 24.94], [-2.45, 9.4, 25.41], [-7.29, 8.19, 37.51], [-3.88, 10.6, 38.24], [-6.7, 9.93, 36.38], [-6.73, 12.13, 36.18], [-5.82, 8.52, 34.78], [-7.65, 7.33, 34.77], [-6.53, 12.09, 33.55], [-6.46, 9.87, 33.16], [-6.85, 6.61, 31.6], [-6.93, 8.85, 31.26], [-5.36, 11.76, 29.99], [-7.26, 10.66, 29.99], [-6.92, 8.87, 28.74], [-6.87, 6.61, 28.43], [-6.42, 9.91, 26.82], [-6.36, 12.19, 26.41], [-5.69, 8.39, 25.43], [-7.57, 7.31, 25.26], [-0.37, 1.66, 37.51], [-6.18, 12.78, 38.24], [0.22, 3.4, 36.38], [0.19, 5.61, 36.18], [1.11, 2.0, 34.78], [-0.73, 0.81, 34.77], [0.39, 5.57, 33.55], [0.46, 3.35, 33.16], [-9.15, 8.78, 31.6], [-0.0, 2.32, 31.26], [1.57, 5.26, 29.94], [-0.32, 4.1, 29.97], [-0.01, 2.39, 28.63], [0.1, 0.15, 28.36], [0.71, 3.34, 26.69], [0.1, 5.11, 25.59], [-7.64, 10.68, 25.12], [-0.45, 1.01, 25.17], [-2.68, 3.84, 37.51], [0.74, 6.25, 38.24], [-2.09, 5.58, 36.38], [-2.12, 7.78, 36.18], [-1.2, 4.17, 34.78], [-3.04, 2.98, 34.77], [-1.92, 7.74, 33.55], [-1.85, 5.52, 33.16], [-2.23, 2.26, 31.6], [-2.31, 4.5, 31.26], [-0.72, 7.36, 30.0], [-2.64, 6.26, 29.99], [-2.31, 4.45, 28.76], [-2.27, 2.28, 28.34], [-1.88, 5.28, 26.81], [-2.14, 7.46, 26.39], [-1.97, 3.93, 25.14], [-0.65, 7.04, 24.95]], "relaxed_positions_A": [[-4.62, 10.65, 6.8], [-6.15, 9.83, 6.56], [-6.15, 8.7, 8.03], [-7.69, 7.64, 8.07], [-4.62, 10.87, 9.64], [-6.15, 9.79, 9.61], [-6.15, 8.7, 11.16], [-7.69, 7.62, 11.16], [-4.61, 10.88, 12.69], [-6.15, 9.79, 12.69], [-6.15, 8.7, 14.23], [-7.69, 7.61, 14.23], [-4.61, 10.88, 15.77], [-6.15, 9.79, 15.77], [-6.15, 8.7, 17.31], [-7.69, 7.61, 17.31], [-4.61, 10.87, 18.86], [-6.16, 9.78, 18.84], [-6.15, 8.68, 20.37], [-7.69, 7.59, 20.42], [-4.62, 10.82, 21.97], [-6.15, 9.77, 21.89], [-6.19, 8.69, 23.39], [-7.75, 7.64, 23.46], [-1.54, 6.3, 6.8], [-3.08, 5.48, 6.56], [-3.08, 4.35, 8.03], [-1.54, 7.64, 8.07], [-1.54, 6.52, 9.64], [-3.08, 5.43, 9.61], [-3.08, 4.35, 11.16], [-1.54, 7.62, 11.16], [-1.54, 6.53, 12.69], [-3.08, 5.44, 12.69], [-3.08, 4.35, 14.23], [-1.54, 7.61, 14.23], [-1.54, 6.53, 15.77], [-3.08, 5.44, 15.77], [-3.08, 4.35, 17.31], [-1.54, 7.61, 17.31], [-1.52, 6.53, 18.84], [-3.06, 5.46, 18.83], [-3.05, 4.38, 20.35], [-1.5, 7.64, 20.38], [-1.45, 6.52, 21.88], [-3.05, 5.57, 21.82], [-3.04, 4.52, 23.3], [-1.38, 7.64, 23.37], [-4.62, 6.3, 6.8], [-3.08, 9.83, 6.56], [-3.08, 8.7, 8.03], [-4.62, 7.64, 8.07], [-4.62, 6.52, 9.64], [-3.08, 9.79, 9.61], [-3.08, 8.7, 11.16], [-4.62, 7.62, 11.16], [-4.61, 6.53, 12.69], [-3.08, 9.79, 12.69], [-3.08, 8.7, 14.23], [-4.61, 7.61, 14.23], [-4.61, 6.53, 15.77], [-3.08, 9.79, 15.77], [-3.08, 8.7, 17.31], [-4.61, 7.61, 17.31], [-4.61, 6.53, 18.86], [-3.07, 9.79, 18.87], [-3.06, 8.71, 20.41], [-4.61, 7.63, 20.4], [-4.61, 6.58, 21.98], [-3.04, 9.78, 22.01], [-3.0, 8.59, 23.49], [-4.57, 7.62, 23.58], [-7.69, 10.65, 6.8], [-0.0, 1.13, 6.56], [-0.0, 0.0, 8.03], [1.54, 3.29, 8.07], [-7.69, 10.87, 9.64], [-0.0, 1.08, 9.61], [-0.0, 0.0, 11.16], [1.54, 3.27, 11.16], [-7.69, 10.88, 12.69], [0.0, 1.09, 12.69], [-9.23, 8.7, 14.23], [1.54, 3.26, 14.23], [1.54, 2.18, 15.77], [0.0, 1.09, 15.77], [0.0, 0.0, 17.31], [1.54, 3.26, 17.31], [1.53, 2.16, 18.84], [-0.0, 1.07, 18.85], [3.06, 4.32, 20.38], [1.53, 3.23, 20.37], [1.51, 2.12, 21.92], [-0.03, 1.05, 21.9], [2.95, 4.26, 23.38], [1.51, 3.13, 23.44], [-1.54, 1.95, 6.8], [-0.0, 5.48, 6.56], [-0.0, 4.35, 8.03], [-1.54, 3.29, 8.07], [-1.54, 2.17, 9.64], [-0.0, 5.43, 9.61], [-0.0, 4.35, 11.16], [-1.54, 3.27, 11.16], [-1.54, 2.18, 12.69], [0.0, 5.44, 12.69], [0.0, 4.35, 14.23], [-1.54, 3.26, 14.23], [-1.54, 2.18, 15.77], [0.0, 5.44, 15.77], [0.0, 4.35, 17.31], [-1.54, 3.26, 17.31], [-1.53, 2.17, 18.85], [0.01, 5.44, 18.85], [0.02, 4.33, 20.39], [-1.53, 3.27, 20.38], [-1.54, 2.18, 21.94], [0.04, 5.42, 21.94], [0.04, 4.25, 23.45], [-1.55, 3.4, 23.3], [-5.05, 6.05, 37.5], [-1.63, 8.46, 38.23], [-4.45, 7.78, 36.37], [-4.48, 9.99, 36.18], [-3.57, 6.38, 34.78], [-5.41, 5.19, 34.76], [-4.29, 9.95, 33.54], [-4.22, 7.73, 33.16], [-4.6, 4.46, 31.59], [-4.68, 6.71, 31.25], [-3.11, 9.58, 30.02], [-5.0, 8.48, 30.0], [-4.7, 6.65, 28.78], [-4.67, 4.4, 28.42], [-4.24, 7.64, 26.9], [-4.28, 9.89, 26.52], [-3.77, 6.25, 25.11], [-2.45, 9.44, 25.43], [-7.35, 8.22, 37.5], [-3.93, 10.63, 38.23], [-6.76, 9.96, 36.37], [-6.79, 12.17, 36.18], [-5.88, 8.56, 34.78], [-7.71, 7.37, 34.76], [-6.59, 12.12, 33.54], [-6.52, 9.9, 33.16], [-6.91, 6.64, 31.59], [-6.99, 8.88, 31.25], [-5.41, 11.8, 29.99], [-7.3, 10.69, 30.0], [-6.97, 8.92, 28.74], [-6.93, 6.66, 28.42], [-6.44, 9.96, 26.84], [-6.41, 12.22, 26.42], [-5.73, 8.44, 25.47], [-7.58, 7.33, 25.3], [-0.43, 1.7, 37.5], [-6.24, 12.81, 38.23], [0.16, 3.43, 36.37], [0.13, 5.64, 36.18], [1.05, 2.03, 34.78], [-0.79, 0.84, 34.76], [0.33, 5.6, 33.54], [0.4, 3.38, 33.16], [-9.21, 8.81, 31.59], [-0.06, 2.36, 31.25], [1.52, 5.29, 29.94], [-0.37, 4.14, 29.95], [-0.06, 2.41, 28.63], [0.04, 0.18, 28.36], [0.66, 3.35, 26.66], [0.09, 5.17, 25.64], [-7.63, 10.68, 25.12], [-0.44, 1.04, 25.17], [-2.74, 3.87, 37.5], [0.68, 6.28, 38.23], [-2.15, 5.61, 36.37], [-2.18, 7.82, 36.18], [-1.26, 4.21, 34.78], [-3.1, 3.02, 34.76], [-1.98, 7.77, 33.54], [-1.91, 5.55, 33.16], [-2.29, 2.29, 31.59], [-2.37, 4.53, 31.25], [-0.78, 7.39, 30.0], [-2.69, 6.28, 29.97], [-2.4, 4.48, 28.73], [-2.34, 2.29, 28.3], [-2.14, 5.33, 26.72], [-2.12, 7.53, 26.42], [-1.91, 3.94, 25.13], [-0.61, 7.07, 24.98]], "largest_force_eV_per_A": 0.062}, "notes_on_the_results": {"warnings": ["Alone, the slab of SiC has states deep in its gap, as a face that isn't fully reconstructed does. Its bare levels, the dipole and the work may therefore be far from a real surface's, and so may the line-up where the crystals hardly bond.", "The comparison with measurements ranked the pairs of endings by their works of separation less the learned potential's costs of cutting their faces, and wasn't repeated with this ranking."]}, "run_times": ["structure search with the learned potential PET-MAD and D3 (192 atoms): 639 s on 16 vCPUs (AMD EPYC).", "r²SCAN+rVV10 potentials and edges of a bulk crystal in our DFT code (2 atoms): 6 s on 16 vCPUs (Intel Xeon).", "HSE06 band edges of a bulk crystal in our DFT code (2 atoms): 8 s on 16 vCPUs (Intel Xeon).", "r²SCAN+rVV10 relaxation of a slab in our DFT code, 7 runs (72 to 192 atoms): 76 to 1,872 s each on 16 vCPUs (AMD EPYC, Intel Xeon).", "r²SCAN+rVV10 single point of a slab in our DFT code, 7 runs (72 to 192 atoms): 73 to 608 s each on 16 vCPUs (AMD EPYC).", "r²SCAN+rVV10 single points of two or three slabs that differ in their far faces, for the ranking, in our DFT code, 2 runs (18 to 24 atoms): 51 to 58 s each on 16 vCPUs (Intel Xeon).", "HSE06 band edges of SiC, at listed points and over the zone, in our DFT code (2 atoms): 7 s on 16 vCPUs (Intel Xeon)."]}